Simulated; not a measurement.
{"material": "R-3m SrSn₂As₂(0001) on I-42d CuPN₂(110)", "family": "metals on semiconductors and insulators", "design": {"substrate": "CuPN2", "film": "SrSn2As2", "fit": 1}, "method": "One abrupt interface between two stoichiometric slabs in vacuum, at 0 K, with the film strained to the substrate. Indices are on the axes of each space group's standard setting. Each crystal was relaxed beforehand in r²SCAN+rVV10 in VASP. The learned potential PET-MAD ranked its faces and endings, and with D3 chose the arrangement, and but for magnetic metals and some other magnets set the film's thinning and inner displacements and each slab's far face, which DFT holds as they are. r²SCAN+rVV10 in our DFT code (PAW, 480 eV, dipole correction) relaxed up to 6 Å on each side of the interface, and the same atoms of each slab alone, for up to three pairs of endings. The values are those of the pair with the highest work of separation less the cost of its two cuts, which is the potential's less what the bare slabs gain in DFT. Band edges are those of the unstrained bulk crystals in HSE06, plus any spin–orbit shift from r²SCAN in VASP, lined up by the atoms' potentials in each slab's middle, and followed to the interface along any field there.", "check_against_measurements": {"summary": "The barriers were compared with published measurements on 249 pairs, whatever face was measured and with a pair's two barriers related by its measured gap, and were 0.45 eV off for electrons and 0.53 for holes (root mean square), with the largest misses on wide gaps. Their differences between two substrates under one metal beat predicting none, though for electrons only narrowly without the gaps of over 5 eV, but those between two metals on one substrate didn't: they were 0.44 eV off against 0.38, though 70% of those measured at 0.2 eV or more had the right sign. The works were compared with those of 62 pairs, mostly from liquid drops on ceramics or glass and then raised by 28% (the median by which the solid metals' calculated surface energies exceed their liquids' measured surface tensions), and were 0.76 J/m² too high on average, most of all on nitrides, SiC and diamond, and their differences were worse than predicting none (1.04 against 0.54 J/m²). The dipole is unchecked. Where two metals' barriers were calculated to differ by 0.65 eV or more, the measured difference was typically a third of that, so a ranking of metals is the calculation's, and may not hold in real contacts. The 25 electron barriers that were calculated at 0.6 eV or less, with 1.5 eV or more for holes, were 0.5 eV too low on average. About a fifth of the library was added after this comparison: most of its magnets, ordered alloys and semimetals, every crystal of over 24 atoms, and those with Pr, Nd or a noble gas. Eleven electron barriers with those metals, seven of them Cr's, were then 0.77 eV off, or 0.43 without Cr on BN, which was 2.2 eV too low. Three more were stopped unfinished.", "properties": {"electron barrier": {"bar": "missed, with an error in a change of substrate of 0.63 eV, against a bar of 0.40 and 1.31 for predicting no change", "least_change_taken_as_resolved": "0.65 eV"}, "hole barrier": {"bar": "missed, with an error in a change of substrate of 0.80 eV, against a bar of 0.40 and 1.71 for predicting no change", "least_change_taken_as_resolved": "0.8 eV"}}, "failed": {"a barrier's change between two metals on one substrate": "an error of 0.44 eV, against a bar of 0.40 and 0.38 for predicting no change", "work of separation": "an error in a change of 1.04 J/m², against a bar of 0.45 and 0.54 for predicting no change"}}, "known_limit": "Against measurements of liquid metals on crystals with a gap, this method's works of separation did worse than predicting no change. They are those of ideal, clean faces, and can be many times the measured ones, above all on diamond, SiC and nitrides. Our DFT code often warns that a k-mesh, which is shifted off Γ, lacks the crystal's symmetry. For 107 bulk crystals with that warning, the HSE06 gaps were within 0.1 eV of VASP's. Its effect on the slabs is untested.", "warnings": ["Nothing tests how far the two crystals would react in time, or whether this interface could be grown. Other faces, endings or oxygen contents can give very different values."], "caution": "Some of these results are doubtful; see the notes after them.", "substrate": {"formula": "CuPN2", "space_group": "I-42d", "lattice_lengths_A": [4.45, 4.45, 7.667], "face": "(110)", "cells_in_the_ending": 1, "outer_planes_before_relaxing": "CuPN, N at 0.5 Å, CuPN at 1.8 Å, N at 2.1 Å", "on_the_relaxed_bare_face": "each element's outermost atom lies at a depth of 0.0 Å for N, 0.2 Å for Cu and 0.9 Å for P", "hse06_gap_eV": 3.29, "r2scan_rvv10_gap_without_spin_orbit_coupling_eV": 2.12, "spin_orbit_coupling_included": true, "bare_ionisation_energy_eV": 6.5, "bare_electron_affinity_eV": 3.21}, "film": {"formula": "SrSn2As2", "space_group": "R-3m", "lattice_lengths_A": [4.23, 4.23, 26.685], "face": "(0001)", "cells_in_the_ending": 1, "outer_planes_before_relaxing": "Sn, As at 1.4 Å", "on_the_relaxed_bare_face": "each element's outermost atom lies at a depth of 0.0 Å for Sn, 1.4 Å for As and 3.3 Å for Sr", "note": "The lattice lengths are the unstrained crystal's, and the bare levels the strained film's.", "bare_work_function_eV": 3.86}, "fit": "6 cells of SrSn₂As₂(0001) on 4 of CuPN₂(110), with [10-10] along [001], in 96.5 Å² and 252 atoms; the film is strained by +4.7% and −0.8% in the plane and −1.8% along its normal", "values": {"electron_barrier_eV": 1.99, "hole_barrier_eV": 1.29, "work_of_separation_J_per_m2": 0.93, "shortest_distance_across_A": 2.2, "interface_dipole_eV": -1.34}, "standard_errors": {"electron_barrier_eV": 0.15, "hole_barrier_eV": 0.15, "interface_dipole_eV": 0.15}, "definitions": {"electron_barrier_eV": "The substrate's conduction edge less the Fermi level.", "hole_barrier_eV": "The Fermi level less the substrate's valence edge.", "work_of_separation_J_per_m2": "The energy to part the interface into two relaxed slabs, with the film still strained.", "shortest_distance_across_A": "The shortest distance between an atom of the substrate and one of the film.", "interface_dipole_eV": "How far joining raises the film's levels against the substrate's, from where a common vacuum level puts them.", "standard_errors": "Rough allowances for tied endings, a field in a slab, charge in r²SCAN's bands or a semimetal's gap on the k-mesh. They aren't statistical, and leave out the method's own error."}, "search": ["the learned potential PET-MAD, with D3's dispersion, relaxed 32 placings, and has a work of separation of 0.94 J/m² for this one", "CuPN₂ ends, before relaxing and in one cell of its face, in CuPN, N at 0.5 Å, CuPN at 1.8 Å, N at 2.1 Å", "SrSn₂As₂ ends, before relaxing and in one cell of its face, in Sn, As at 1.4 Å"], "other_endings": [], "bonding": "shortest distance across 2.20 Å (Sn–N, the film's atom first); contacts within 1.17 times their covalent radii and 0.7 Å of both atoms' shortest: Sn–N 3.1 per nm² at 2.20–2.28 Å, Sn–Cu 4.1 per nm² at 2.54–2.85 Å, Sn–P 4.1 per nm² at 2.64–2.82 Å", "structure": {"cell_A": [[-5.926, 4.864, 0.0], [-7.986, -9.729, 0.0], [0.0, 0.0, 50.4]], "symbols": "N Cu P N N Cu P N N Cu P N N Cu P N N Cu P N N Cu P N N Cu P N N Cu P N N Cu P N N Cu P N N Cu P N N Cu P N N Cu P N N Cu P N N Cu P N N Cu P N N Cu P N N Cu P N N Cu P N N Cu P N N Cu P N N Cu P N N Cu P N N Cu P N N Cu P N N Cu P N N Cu P N N Cu P N N Cu P N N Cu P N N Cu P N N Cu P N N Cu P N N Cu P N N Cu P N N Cu P N N Cu P N N Cu P N N Cu P N N Cu P N N Cu P N N Cu P N N Cu P N N Cu P N N Cu P N N Cu P N N Cu P N N Cu P N Sn As Sr As Sn Sn As Sr As Sn Sn As Sr As Sn Sn As Sr As Sn Sn As Sr As Sn Sn As Sr As Sn Sn As Sr As Sn Sn As Sr As Sn Sn As Sr As Sn Sn As Sr As Sn Sn As Sr As Sn Sn As Sr As Sn", "substrate_atoms": 192, "positions_from_the_learned_potential_A": [[-7.77, -1.62, 7.64], [-9.18, -2.79, 7.93], [-7.36, -0.41, 8.5], [-4.94, -4.52, 8.41], [-7.41, -4.36, 9.44], [-6.92, -2.36, 9.44], [-4.0, -4.87, 9.71], [-5.05, -1.62, 9.98], [-4.58, -4.05, 11.03], [-7.44, -0.02, 11.26], [-9.43, -2.43, 11.27], [-7.85, -2.04, 11.51], [-5.38, -2.02, 12.59], [-9.92, -0.0, 12.83], [-6.96, -2.43, 12.83], [-7.04, -4.05, 13.09], [-7.53, -1.62, 14.13], [-9.44, -2.43, 14.4], [-7.44, -0.0, 14.4], [-4.9, -4.46, 14.67], [-7.38, -4.46, 15.71], [-6.96, -2.43, 15.97], [-9.92, -0.0, 15.97], [-5.05, -1.62, 16.24], [-4.56, -4.05, 17.28], [-7.44, -0.0, 17.55], [-9.44, -2.43, 17.55], [-7.87, -2.03, 17.81], [-5.39, -2.03, 18.85], [-9.92, -0.0, 19.12], [-6.96, -2.43, 19.12], [-7.04, -4.05, 19.39], [-7.53, -1.62, 20.43], [-9.43, -2.43, 20.7], [-7.43, 0.0, 20.7], [-4.88, -4.46, 20.95], [-7.37, -4.45, 22.0], [-6.98, -2.41, 22.3], [-9.89, -0.0, 22.27], [-5.07, -1.63, 22.48], [-4.53, -4.06, 23.57], [-7.42, 0.01, 24.11], [-9.44, -2.45, 23.86], [-7.88, -1.97, 24.13], [-5.38, -2.04, 25.12], [-8.48, -5.24, 25.57], [-6.93, -2.65, 25.39], [-6.94, -4.22, 25.51], [-2.81, -1.62, 7.64], [-4.22, -2.79, 7.93], [-2.4, -0.41, 8.5], [-5.91, 0.34, 8.41], [-8.37, 0.5, 9.44], [-1.96, -2.36, 9.44], [-4.97, -0.01, 9.71], [-6.02, 3.24, 9.98], [-5.55, 0.81, 11.03], [-2.48, -0.02, 11.26], [-4.47, -2.43, 11.27], [-2.89, -2.04, 11.51], [-6.34, 2.84, 12.59], [-4.96, -0.0, 12.83], [-7.92, 2.43, 12.83], [-8.01, 0.81, 13.09], [-2.57, -1.62, 14.13], [-4.48, -2.43, 14.4], [-2.48, -0.0, 14.4], [-5.87, 0.4, 14.67], [-8.35, 0.4, 15.71], [-7.92, 2.43, 15.97], [-4.96, -0.0, 15.97], [-6.01, 3.25, 16.24], [-5.53, 0.81, 17.28], [-2.48, -0.0, 17.55], [-4.48, -2.43, 17.55], [-2.91, -2.03, 17.81], [-6.35, 2.83, 18.85], [-4.96, -0.0, 19.12], [-7.92, 2.43, 19.12], [-8.01, 0.81, 19.39], [-2.57, -1.62, 20.43], [-4.47, -2.43, 20.68], [-2.48, 0.0, 20.7], [-5.86, 0.41, 20.93], [-8.32, 0.4, 22.01], [-7.93, 2.42, 22.26], [-4.96, -0.01, 22.25], [-6.02, 3.23, 22.46], [-5.55, 0.8, 23.55], [-2.52, 0.07, 23.91], [-4.48, -2.43, 23.82], [-2.92, -1.94, 24.02], [-6.31, 2.86, 25.07], [-9.71, -0.09, 25.45], [-1.98, -2.32, 25.38], [-8.08, 0.99, 25.77], [-11.76, -6.48, 7.64], [-5.19, 2.08, 7.93], [-11.35, -5.27, 8.5], [-0.95, 0.34, 8.41], [-3.41, 0.5, 9.44], [-10.91, -7.23, 9.44], [-0.01, -0.01, 9.71], [-9.05, -6.49, 9.98], [-8.58, -8.92, 11.03], [-11.44, -4.88, 11.26], [-5.44, 2.44, 11.27], [-3.86, 2.83, 11.51], [-9.37, -6.89, 12.59], [-13.91, -4.86, 12.83], [-10.95, -7.3, 12.83], [-3.05, 0.81, 13.09], [-11.52, -6.48, 14.13], [-5.44, 2.43, 14.4], [-11.43, -4.86, 14.4], [-0.91, 0.4, 14.67], [-3.39, 0.4, 15.71], [-10.95, -7.3, 15.97], [-13.91, -4.86, 15.97], [-9.04, -6.48, 16.24], [-8.56, -8.91, 17.28], [-11.43, -4.86, 17.55], [-5.44, 2.43, 17.55], [-3.87, 2.83, 17.81], [-9.38, -6.89, 18.85], [-13.91, -4.86, 19.12], [-10.95, -7.3, 19.12], [-3.05, 0.81, 19.39], [-11.52, -6.48, 20.43], [-5.44, 2.43, 20.66], [-11.42, -4.86, 20.7], [-0.9, 0.42, 20.94], [-3.39, 0.41, 22.0], [-10.93, -7.29, 22.25], [-5.93, 4.86, 22.25], [-9.03, -6.49, 22.5], [-8.58, -8.95, 23.56], [-11.4, -4.85, 23.85], [-5.44, 2.42, 23.79], [-3.86, 2.87, 24.04], [-9.36, -6.92, 25.14], [-4.84, -0.16, 25.45], [-2.96, 2.38, 25.37], [-3.21, 0.83, 25.7], [-6.8, -6.48, 7.64], [-8.22, -7.65, 7.93], [-6.39, -5.27, 8.5], [-9.9, -4.52, 8.41], [-12.37, -4.36, 9.44], [-5.95, -7.23, 9.44], [-8.96, -4.87, 9.71], [-10.01, -1.62, 9.98], [-9.54, -4.05, 11.03], [-6.48, -4.88, 11.26], [-8.47, -7.29, 11.27], [-6.89, -6.9, 11.51], [-10.34, -2.02, 12.59], [-8.95, -4.86, 12.83], [-11.92, -2.43, 12.83], [-12.0, -4.05, 13.09], [-6.56, -6.48, 14.13], [-8.47, -7.3, 14.4], [-6.47, -4.86, 14.4], [-9.86, -4.46, 14.67], [-12.34, -4.46, 15.71], [-11.92, -2.43, 15.97], [-8.95, -4.86, 15.97], [-10.01, -1.62, 16.24], [-9.52, -4.05, 17.28], [-6.47, -4.86, 17.55], [-8.47, -7.3, 17.55], [-6.9, -6.89, 17.81], [-10.35, -2.03, 18.85], [-8.95, -4.86, 19.12], [-11.92, -2.43, 19.12], [-12.0, -4.05, 19.39], [-6.56, -6.48, 20.43], [-8.46, -7.29, 20.69], [-6.46, -4.86, 20.69], [-9.85, -4.46, 20.95], [-12.33, -4.44, 22.0], [-5.97, -7.28, 22.27], [-8.95, -4.86, 22.28], [-10.0, -1.63, 22.52], [-9.52, -4.06, 23.58], [-6.41, -4.92, 23.77], [-8.47, -7.33, 23.82], [-6.9, -6.9, 24.1], [-10.36, -2.04, 25.16], [-5.76, 4.69, 25.44], [-11.91, -2.61, 25.39], [-12.07, -4.18, 25.63], [-11.4, -5.97, 42.76], [-13.37, -4.35, 41.4], [-5.71, 2.94, 39.5], [-11.36, -6.0, 37.56], [-3.73, 1.3, 36.23], [-5.67, 2.9, 34.04], [-11.35, -6.01, 32.71], [-13.38, -4.4, 30.72], [-5.66, 2.92, 28.66], [-11.57, -5.69, 27.31], [-6.08, 0.52, 42.76], [-8.05, 2.14, 41.4], [-8.38, -0.31, 39.5], [-6.04, 0.49, 37.56], [-6.39, -1.94, 36.23], [-8.34, -0.34, 34.04], [-6.03, 0.48, 32.71], [-7.91, 2.1, 30.78], [-8.3, -0.4, 29.03], [-6.43, 0.56, 27.28], [-1.79, -0.29, 42.76], [-3.75, 1.33, 41.4], [-4.08, -1.12, 39.5], [-1.74, -0.33, 37.56], [-8.02, 2.11, 36.23], [-4.04, -1.15, 34.04], [-1.73, -0.33, 32.71], [-3.68, 1.26, 30.66], [-3.92, -1.3, 28.84], [-2.02, -0.3, 27.18], [-8.74, -2.72, 42.76], [-10.71, -1.1, 41.4], [-11.04, -3.55, 39.5], [-8.7, -2.76, 37.56], [-9.05, -5.18, 36.23], [-11.0, -3.59, 34.04], [-8.69, -2.77, 32.71], [-10.65, -1.16, 30.88], [-11.0, -3.52, 28.82], [-8.49, -2.72, 27.58], [-4.45, -3.53, 42.76], [-6.41, -1.91, 41.4], [-6.74, -4.36, 39.5], [-4.41, -3.57, 37.56], [-10.69, -1.13, 36.23], [-6.7, -4.4, 34.04], [-4.39, -3.58, 32.71], [-6.28, -1.94, 30.82], [-6.71, -4.39, 29.02], [-4.37, -3.73, 27.66], [-7.11, -6.78, 42.76], [-9.08, -5.16, 41.4], [-9.41, -7.6, 39.5], [-7.07, -6.81, 37.56], [-13.35, -4.37, 36.23], [-9.37, -7.64, 34.04], [-7.05, -6.82, 32.71], [-9.08, -5.22, 30.82], [-9.37, -7.59, 28.64], [-7.03, -6.68, 27.68]], "relaxed_positions_A": [[-7.77, -1.62, 7.64], [-9.18, -2.79, 7.93], [-7.36, -0.41, 8.5], [-4.94, -4.52, 8.41], [-7.41, -4.36, 9.44], [-6.92, -2.36, 9.44], [-4.0, -4.87, 9.71], [-5.05, -1.62, 9.98], [-4.58, -4.05, 11.03], [-7.44, -0.02, 11.26], [-9.43, -2.43, 11.27], [-7.85, -2.04, 11.51], [-5.38, -2.02, 12.59], [-9.92, 0.0, 12.83], [-6.96, -2.43, 12.83], [-7.04, -4.05, 13.09], [-7.53, -1.62, 14.13], [-9.44, -2.43, 14.4], [-7.44, 0.0, 14.4], [-4.9, -4.46, 14.67], [-7.38, -4.46, 15.71], [-6.96, -2.43, 15.97], [-9.92, 0.0, 15.97], [-5.05, -1.62, 16.24], [-4.56, -4.05, 17.28], [-7.44, 0.0, 17.55], [-9.44, -2.43, 17.55], [-7.87, -2.03, 17.81], [-5.39, -2.03, 18.85], [-9.92, 0.0, 19.12], [-6.96, -2.43, 19.12], [-7.04, -4.05, 19.39], [-7.53, -1.62, 20.43], [-9.43, -2.43, 20.7], [-7.44, 0.0, 20.7], [-4.88, -4.46, 20.96], [-7.36, -4.45, 22.02], [-6.97, -2.44, 22.29], [-9.89, -0.0, 22.27], [-5.07, -1.64, 22.51], [-4.53, -4.07, 23.59], [-7.41, 0.02, 24.15], [-9.45, -2.45, 23.87], [-7.88, -1.98, 24.13], [-5.4, -2.07, 25.14], [-8.52, -5.24, 25.58], [-6.94, -2.66, 25.36], [-6.98, -4.22, 25.57], [-2.81, -1.62, 7.64], [-4.22, -2.79, 7.93], [-2.4, -0.41, 8.5], [-5.91, 0.34, 8.41], [-8.37, 0.5, 9.44], [-1.96, -2.36, 9.44], [-4.97, -0.01, 9.71], [-6.02, 3.24, 9.98], [-5.55, 0.81, 11.03], [-2.48, -0.02, 11.26], [-4.47, -2.43, 11.27], [-2.89, -2.04, 11.51], [-6.34, 2.84, 12.59], [-4.96, 0.0, 12.83], [-7.92, 2.43, 12.83], [-8.01, 0.81, 13.09], [-2.57, -1.62, 14.13], [-4.48, -2.43, 14.4], [-2.48, 0.0, 14.4], [-5.87, 0.4, 14.67], [-8.35, 0.4, 15.71], [-7.92, 2.43, 15.97], [-4.96, 0.0, 15.97], [-6.01, 3.25, 16.24], [-5.53, 0.81, 17.28], [-2.48, 0.0, 17.55], [-4.48, -2.43, 17.55], [-2.91, -2.03, 17.81], [-6.35, 2.83, 18.85], [-4.96, 0.0, 19.12], [-7.92, 2.43, 19.12], [-8.01, 0.81, 19.39], [-2.57, -1.62, 20.43], [-4.47, -2.43, 20.69], [-2.48, 0.0, 20.7], [-5.86, 0.4, 20.94], [-8.32, 0.4, 22.02], [-7.92, 2.41, 22.27], [-4.97, -0.01, 22.26], [-6.01, 3.23, 22.48], [-5.56, 0.79, 23.57], [-2.52, 0.06, 23.93], [-4.48, -2.44, 23.84], [-2.92, -1.95, 24.06], [-6.32, 2.87, 25.1], [-9.65, -0.16, 25.57], [-2.0, -2.31, 25.41], [-8.08, 1.0, 25.83], [-11.76, -6.48, 7.64], [-5.19, 2.08, 7.93], [-11.35, -5.27, 8.5], [-0.95, 0.34, 8.41], [-3.41, 0.5, 9.44], [-10.91, -7.23, 9.44], [-0.01, -0.01, 9.71], [-9.05, -6.49, 9.98], [-8.58, -8.92, 11.03], [-11.44, -4.88, 11.26], [-5.44, 2.44, 11.27], [-3.86, 2.83, 11.51], [-9.37, -6.89, 12.59], [-13.91, -4.86, 12.83], [-10.95, -7.3, 12.83], [-3.05, 0.81, 13.09], [-11.52, -6.48, 14.13], [-5.44, 2.43, 14.4], [-11.43, -4.86, 14.4], [-0.91, 0.4, 14.67], [-3.39, 0.4, 15.71], [-10.95, -7.3, 15.97], [-13.91, -4.86, 15.97], [-9.04, -6.48, 16.24], [-8.56, -8.91, 17.28], [-11.43, -4.86, 17.55], [-5.44, 2.43, 17.55], [-3.87, 2.83, 17.81], [-9.38, -6.89, 18.85], [-13.91, -4.86, 19.12], [-10.95, -7.3, 19.12], [-3.05, 0.81, 19.39], [-11.52, -6.48, 20.43], [-5.44, 2.43, 20.67], [-11.42, -4.86, 20.7], [-0.91, 0.41, 20.95], [-3.39, 0.4, 22.01], [-10.94, -7.3, 22.26], [-5.93, 4.85, 22.25], [-9.02, -6.49, 22.52], [-8.58, -8.95, 23.56], [-11.4, -4.88, 23.88], [-5.44, 2.41, 23.81], [-3.86, 2.84, 24.07], [-9.37, -6.93, 25.15], [-4.84, -0.17, 25.54], [-2.97, 2.38, 25.42], [-3.16, 0.81, 25.73], [-6.8, -6.48, 7.64], [-8.22, -7.65, 7.93], [-6.39, -5.27, 8.5], [-9.9, -4.52, 8.41], [-12.37, -4.36, 9.44], [-5.95, -7.23, 9.44], [-8.96, -4.87, 9.71], [-10.01, -1.62, 9.98], [-9.54, -4.05, 11.03], [-6.48, -4.88, 11.26], [-8.47, -7.29, 11.27], [-6.89, -6.9, 11.51], [-10.34, -2.02, 12.59], [-8.95, -4.86, 12.83], [-11.92, -2.43, 12.83], [-12.0, -4.05, 13.09], [-6.56, -6.48, 14.13], [-8.47, -7.3, 14.4], [-6.47, -4.86, 14.4], [-9.86, -4.46, 14.67], [-12.34, -4.46, 15.71], [-11.92, -2.43, 15.97], [-8.95, -4.86, 15.97], [-10.01, -1.62, 16.24], [-9.52, -4.05, 17.28], [-6.47, -4.86, 17.55], [-8.47, -7.3, 17.55], [-6.9, -6.89, 17.81], [-10.35, -2.03, 18.85], [-8.95, -4.86, 19.12], [-11.92, -2.43, 19.12], [-12.0, -4.05, 19.39], [-6.56, -6.48, 20.43], [-8.47, -7.29, 20.69], [-6.46, -4.86, 20.7], [-9.85, -4.46, 20.96], [-12.33, -4.46, 22.01], [-5.98, -7.29, 22.28], [-8.94, -4.86, 22.28], [-10.0, -1.63, 22.54], [-9.52, -4.07, 23.6], [-6.39, -4.96, 23.85], [-8.48, -7.34, 23.83], [-6.9, -6.92, 24.11], [-10.35, -2.04, 25.19], [-5.68, 4.67, 25.42], [-11.91, -2.58, 25.43], [-12.02, -4.16, 25.66], [-11.45, -5.9, 42.84], [-13.42, -4.28, 41.49], [-5.76, 3.0, 39.58], [-11.41, -5.94, 37.65], [-3.78, 1.37, 36.32], [-5.72, 2.96, 34.12], [-11.4, -5.95, 32.8], [-13.38, -4.35, 30.78], [-5.7, 2.97, 28.71], [-11.62, -5.64, 27.32], [-6.13, 0.58, 42.84], [-8.1, 2.2, 41.49], [-8.42, -0.24, 39.58], [-6.09, 0.55, 37.65], [-6.44, -1.88, 36.32], [-8.39, -0.28, 34.12], [-6.07, 0.54, 32.8], [-7.97, 2.19, 30.86], [-8.36, -0.29, 29.17], [-6.45, 0.58, 27.36], [-1.84, -0.23, 42.84], [-3.8, 1.39, 41.49], [-4.13, -1.05, 39.58], [-1.79, -0.26, 37.65], [-8.07, 2.18, 36.32], [-4.09, -1.09, 34.12], [-1.78, -0.27, 32.8], [-3.73, 1.32, 30.72], [-4.01, -1.22, 28.93], [-2.1, -0.32, 27.29], [-8.79, -2.66, 42.84], [-10.76, -1.04, 41.49], [-11.09, -3.49, 39.58], [-8.75, -2.69, 37.65], [-9.1, -5.12, 36.32], [-11.05, -3.52, 34.12], [-8.74, -2.7, 32.8], [-10.71, -1.1, 30.95], [-10.96, -3.46, 28.82], [-8.55, -2.52, 27.66], [-4.5, -3.47, 42.84], [-6.46, -1.85, 41.49], [-6.79, -4.3, 39.58], [-4.46, -3.5, 37.65], [-10.74, -1.07, 36.32], [-6.75, -4.33, 34.12], [-4.44, -3.51, 32.8], [-6.34, -1.88, 30.91], [-6.82, -4.33, 29.08], [-4.46, -3.66, 27.7], [-7.16, -6.71, 42.84], [-9.13, -5.09, 41.49], [-9.45, -7.54, 39.58], [-7.12, -6.75, 37.65], [-13.4, -4.31, 36.32], [-9.41, -7.58, 34.12], [-7.1, -6.76, 32.8], [-9.12, -5.19, 30.89], [-9.33, -7.64, 28.66], [-7.1, -6.55, 27.65]], "largest_force_eV_per_A": 0.066}, "notes_on_the_results": {"warnings": ["SrSn₂As₂ has few states at its Fermi level, which its faces, strain or doping can therefore move, and it's calculated without spin–orbit coupling. On this k-mesh its slab shows a gap of 0.29 eV, within which that level is unsure, and the standard errors allow half of it."]}, "run_times": ["structure search with the learned potential PET-MAD and D3 (252 atoms): 701 s on 16 vCPUs (AMD EPYC).", "r²SCAN+rVV10 potentials and edges of a bulk crystal in our DFT code (8 atoms): 6 s on 16 vCPUs (AMD EPYC).", "HSE06 band edges of a bulk crystal in our DFT code (8 atoms): 8 s on 16 vCPUs (AMD EPYC).", "r²SCAN+rVV10 relaxation of a slab in our DFT code, 3 runs (60 to 252 atoms): 132 to 1,532 s each on 16 vCPUs (AMD EPYC, Intel Xeon).", "r²SCAN+rVV10 single point of a slab in our DFT code, 2 runs (192 to 252 atoms): 240 to 1,006 s each on 60 vCPUs (AMD EPYC, Intel Xeon).", "r²SCAN+rVV10 single point of a slab in our DFT code (60 atoms): 129 s on 16 vCPUs (Intel Xeon)."]}